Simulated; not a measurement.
{"formula": "Zr10Ga6C", "space_group": "P-31m", "property": "Bader charges", "method": {"name": "r²SCAN, with Bader's analysis of the density", "program": "our DFT code", "known_error": "In our tests on over 100 crystals, our DFT code's and VASP's mean charges of an element differed by 0.01 e in the median, and by about 0.3 e at most, in perchlorates, where our DFT code's match a calculation with all the electrons."}, "notes": ["Sites are numbered by element in the order of the structure's list, and are given only where an element's atoms differ by 0.05 e or more.", "A Bader charge is not an oxidation state: in a salt it's usually smaller, and in an alloy it also counts how the atoms share the space.", "Our own script averages the atoms' charges, and gives any maximum of the density on a bond between two like atoms of a non-metal or metalloid to those atoms.", "Electrons between the atoms, as in an electride, count as an atom's unless the density has a maximum there."], "structure": {"cell": {"a": 8.113, "c": 5.736}, "sites": [["Zr", "2c", "1/3", "2/3", 0], ["Zr", "2d", "1/3", "2/3", 0.5], ["Zr", "6k", 0.234, 0, 0.2382], ["Ga", "6k", 0.3965, 0, 0.7462], ["C", "1a", 0, 0, 0]], "relaxed_in": "r²SCAN", "starting_structure": "a guess, made by putting other elements into another crystal's structure, and relaxing or resizing it with learned potentials"}, "values": {"mean_charges_e": {"Zr": 1.24, "Ga": -1.69, "C": -2.22}, "charges_of_unlike_sites_e": {"Zr1": 1.03, "Zr2": 1.08, "Zr3": 1.36}, "mean_basin_volumes_Å3": {"Zr": 16.5, "Ga": 24.4, "C": 15.2}}, "ground_state": {"method": "r²SCAN", "program": "our DFT code", "energy_above_hull_meV_per_atom": 2, "magnetic_order": "none"}, "run_times": {"this_property": ["Our DFT code, r²SCAN single point with Bader charges (17 atoms, 324 k-points): 16 s on 16 vCPUs (AMD EPYC)."]}}